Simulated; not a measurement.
{"property": "energy of slip along a plane", "host": "NiGe", "host_structure": "MnP-type", "slip": "slip by [0 1 0] on (0 0 1)", "series": ["The slip by [0 1 0] on (0 0 1) in MnP-type crystals", "Slip in MnP-type NiGe"], "definition": "It's the generalised stacking-fault energy: the excess over the perfect crystal, for each unit of area, as the crystal above a plane slips on that below. Its highest value is the unstable fault energy, and isn't a dislocation's Peierls barrier. On the straight path the atoms and the cell relax only along the normal. Its second half mirrors its first. On the free path they also relax sideways, at right angles to the vector. No atom relaxes along the vector, and the plane keeps its smallest cell, so a lower route may exist. This slip was chosen for its wide gap and short vector, and needn't be one that the crystal uses. Where the plane has unlike gaps between its layers of atoms, the curve is for one of them, which the structure shows.", "method": "r²SCAN, with plane waves and PAW, in a leaning periodic cell of 32 atoms with no vacuum, and one slip plane in its 23 Å. The learned potential PET-MAD mapped 143 shifts, up to 1.2 Å to either side of the straight path, in each of 3 gaps between atomic planes, and chose the gap. Its lowest route gave the free path's starts. The plane waves faded out smoothly about a cutoff of 480 eV, with Gaussian smearing of 0.2 eV, and energies are taken to zero width. It was relaxed on 10×6×1 k-points, and its energy is on 16×11×2 (generalised). The DFT code's search for lower electronic states ran on each final structure, on the coarser mesh, and included magnetic ones. PBEsol, RPBE and LDA repeated the highest points as single points on r²SCAN's structures, at 360, 360 and 360 eV. The structures were scaled by 0.997 for PBEsol, 1.020 for RPBE and 0.987 for LDA, which brings the pure host to that functional's own volume. There is no spin–orbit coupling, and no vibration or temperature. Neighbours are listed out to 2.84 Å, or to 1.22 times the nearest one's distance if that is more.", "known_errors": "The energy of slip hasn't been checked against measurements. Cells half as long again moved six curves' tops by 0.3% on average. A search on a wider grid, with about four times the points, found no lower unbroken path for any of 20 curves drawn at random.", "geometry_r2SCAN": {"vector_in_the_printed_cells_ang": [-3.446, 0.0, 0.0], "its_length_ang": 3.446, "gap_between_the_atomic_planes_ang": 0.996}, "straight_path": {"highest_energy_mJ_per_m2": {"r2SCAN": 1592, "PBEsol": 1553, "RPBE": 1293, "LDA": 1637}, "agreement": "The methods agree on the sign. They span 344, or 23% of their mean size.", "its_share_of_the_vector": 0.5, "steepest_slope_r2SCAN_GPa": 16.04, "curve_r2SCAN": {"share_of_the_vector": [0.083, 0.167, 0.25, 0.333, 0.417, 0.5], "energy_mJ_per_m2": [108, 419, 859, 1273, 1517, 1592], "restoring_stress_GPa": [7.38, 13.61, 15.99, 11.81, 5.3, 0.0], "expansion_along_the_normal_ang": [0.01, 0.06, 0.15, 0.28, 0.4, 0.43], "shortest_distance_across_the_plane_ang": ["Ni–Ge 2.35", "Ge–Ni 2.42", "Ge–Ge 2.45", "Ge–Ge 2.45", "Ge–Ge 2.50", "Ge–Ge 2.52"]}, "at_the_highest_point_r2SCAN": {"on_the_coarser_mesh_mJ_per_m2": 1567, "nearest_inequivalent_atoms": [{"element": "Ni", "height_ang": -4.26, "neighbours_ang": "1 Ge at 2.369, 2 Ge at 2.377, 2 Ge at 2.448, 1 Ge at 2.468, 2 Ni at 2.732, 2 Ni at 2.767", "bader_charge_e": -0.16}, {"element": "Ge", "height_ang": -3.62, "neighbours_ang": "1 Ni at 2.261, 2 Ni at 2.387, 2 Ni at 2.448, 1 Ni at 2.505", "bader_charge_e": 0.2}, {"element": "Ge", "height_ang": -2.58, "neighbours_ang": "1 Ni at 2.369, 2 Ni at 2.376, 2 Ni at 2.412, 1 Ni at 2.523, 2 Ge at 2.854", "bader_charge_e": 0.11}, {"element": "Ni", "height_ang": -2.09, "neighbours_ang": "1 Ge at 2.261, 2 Ge at 2.412, 2 Ge at 2.420, 4 Ni at 2.767", "bader_charge_e": -0.13}, {"element": "Ni", "height_ang": -1.31, "neighbours_ang": "2 Ge at 2.376, 2 Ge at 2.429, 1 Ge at 2.505, 1 Ni at 2.630, 2 Ni at 2.767", "bader_charge_e": -0.16}, {"element": "Ge", "height_ang": -0.75, "neighbours_ang": "2 Ni at 2.420, 2 Ni at 2.429, 1 Ge at 2.518", "bader_charge_e": 0.13}], "cell_ang": [[3.446, 0.0, 0.0], [0.0, 5.311, 0.0], [-1.723, 0.0, 23.672]], "atoms_ang": ["Ge 2.585 1.012 0.281", "Ni 0.862 2.628 0.900", "Ni 0.862 5.284 1.568", "Ge 2.585 3.667 2.189", "Ge 0.862 1.643 3.187", "Ni 2.585 0.027 3.802", "Ni 2.585 2.682 4.473", "Ge 0.862 4.299 5.098", "Ge 2.585 1.012 6.095", "Ni 0.862 2.628 6.718", "Ni 0.862 5.284 7.361", "Ge 2.585 3.667 8.001", "Ge 0.862 1.643 9.041", "Ni 2.585 0.027 9.525", "Ni 2.585 2.682 10.304", "Ge 0.862 4.299 10.869", "Ge 0.862 1.012 12.368", "Ni -0.862 2.628 12.933", "Ni -0.862 5.284 13.712", "Ge 0.862 3.667 14.197", "Ge -0.862 1.643 15.236", "Ni 0.862 0.027 15.877", "Ni 0.862 2.682 16.520", "Ge -0.862 4.299 17.142", "Ge 0.862 1.012 18.140", "Ni -0.862 2.628 18.765", "Ni -0.862 5.284 19.435", "Ge 0.862 3.667 20.050", "Ge -0.862 1.643 21.048", "Ni 0.862 0.027 21.670", "Ni 0.862 2.682 22.338", "Ge -0.862 4.299 22.956"]}}, "free_path": {"highest_energy_mJ_per_m2": {"r2SCAN": 1258, "PBEsol": 1160, "RPBE": 988, "LDA": 1239}, "agreement": "The methods agree on the sign. They span 270, or 23% of their mean size.", "its_share_of_the_vector": 0.5, "curve_r2SCAN": {"share_of_the_vector": [0.083, 0.167, 0.25, 0.333, 0.417, 0.5, 0.583, 0.667, 0.75, 0.833, 0.917], "energy_mJ_per_m2": [105, 368, 684, 1011, 1225, 1258, 1225, 1011, 684, 368, 105], "restoring_stress_GPa": [6.85, 10.46, 11.62, 10.4, 3.64, 0.0, -3.64, -10.4, -11.62, -10.46, -6.85], "expansion_along_the_normal_ang": [0.03, 0.1, 0.18, 0.23, 0.23, 0.18, 0.23, 0.23, 0.18, 0.1, 0.03], "move_to_the_side_ang": [-0.01, -0.05, -0.14, -0.35, -0.72, -0.91, -0.72, -0.35, -0.14, -0.05, -0.01], "shortest_distance_across_the_plane_ang": ["Ni–Ge 2.34", "Ni–Ge 2.37", "Ni–Ge 2.41", "Ni–Ge 2.45", "Ni–Ge 2.45", "Ni–Ni 2.53", "Ni–Ge 2.45", "Ni–Ge 2.45", "Ni–Ge 2.41", "Ni–Ge 2.37", "Ni–Ge 2.34"]}, "at_the_highest_point_r2SCAN": {"on_the_coarser_mesh_mJ_per_m2": 1231, "nearest_inequivalent_atoms": [{"element": "Ge", "height_ang": -2.47, "neighbours_ang": "1 Ni at 2.337, 2 Ni at 2.394, 2 Ni at 2.430, 1 Ni at 2.506", "bader_charge_e": 0.12}, {"element": "Ni", "height_ang": -1.88, "neighbours_ang": "1 Ge at 2.294, 2 Ge at 2.412, 2 Ge at 2.430, 1 Ni at 2.741, 1 Ni at 2.747, 2 Ni at 2.834", "bader_charge_e": -0.06}, {"element": "Ni", "height_ang": -1.19, "neighbours_ang": "2 Ge at 2.394, 1 Ge at 2.487, 1 Ni at 2.531, 4 Ge at 2.535, 1 Ni at 2.741, 1 Ni at 2.747", "bader_charge_e": -0.2}, {"element": "Ge", "height_ang": -0.47, "neighbours_ang": "2 Ni at 2.412, 4 Ni at 2.535, 1 Ge at 2.726, 1 Ge at 2.910", "bader_charge_e": 0.1}, {"element": "Ni", "height_ang": 1.19, "neighbours_ang": "2 Ge at 2.394, 1 Ge at 2.486, 1 Ni at 2.531, 4 Ge at 2.535, 1 Ni at 2.740, 1 Ni at 2.748", "bader_charge_e": -0.2}, {"element": "Ni", "height_ang": 1.88, "neighbours_ang": "1 Ge at 2.294, 2 Ge at 2.411, 2 Ge at 2.430, 1 Ni at 2.740, 1 Ni at 2.748, 2 Ni at 2.836", "bader_charge_e": -0.06}], "cell_ang": [[3.446, 0.0, 0.0], [0.0, 5.311, 0.0], [-1.723, 0.909, 23.416]], "atoms_ang": ["Ge 2.585 1.043 0.415", "Ni 0.862 2.659 1.036", "Ni 0.862 5.314 1.702", "Ge 2.585 3.698 2.322", "Ge 0.862 1.670 3.323", "Ni 2.585 5.365 3.938", "Ni 2.585 2.713 4.608", "Ge 0.862 4.327 5.234", "Ge 2.585 1.043 6.224", "Ni 0.862 2.659 6.858", "Ni 0.862 5.308 7.496", "Ge 2.585 3.693 8.160", "Ge 0.862 1.647 9.151", "Ni 2.585 5.351 9.746", "Ni 2.585 2.699 10.439", "Ge 0.862 4.419 11.153", "Ge 0.862 1.861 12.097", "Ni -0.862 3.581 12.812", "Ni -0.862 0.930 13.503", "Ge 0.862 4.633 14.099", "Ge -0.862 2.587 15.090", "Ni 0.862 0.972 15.755", "Ni 0.862 3.621 16.392", "Ge -0.862 5.237 17.027", "Ge 0.862 1.954 18.016", "Ni -0.862 3.567 18.643", "Ni -0.862 0.915 19.312", "Ge 0.862 4.610 19.927", "Ge -0.862 2.582 20.928", "Ni 0.862 0.966 21.548", "Ni 0.862 3.622 22.215", "Ge -0.862 5.237 22.835"]}}, "perfect_crystal_r2SCAN": {"space_group": "Pnma (62)", "unstrained_cell_to_which_the_indices_refer": {"a_ang": 5.31, "b_ang": 3.446, "c_ang": 5.809, "alpha": 90.0, "beta": 90.0, "gamma": 90.0}, "bulk_modulus_at_fixed_shape_and_sites_GPa": 160, "atoms": [{"element": "Ge", "neighbours_ang": "1 Ni at 2.325, 2 Ni at 2.389, 2 Ni at 2.443, 1 Ni at 2.487", "bader_charge_e": 0.16}, {"element": "Ni", "neighbours_ang": "1 Ge at 2.325, 2 Ge at 2.389, 2 Ge at 2.443, 1 Ge at 2.487, 2 Ni at 2.738, 2 Ni at 2.825", "bader_charge_e": -0.16}]}, "run_times": ["r²SCAN relaxation of the perfect crystal, in the DFT code (8 atoms): 124 s on 8 vCPUs (AMD EPYC).", "a search of paths of slip on the learned potential PET-MAD (16 atoms): 64 s on 16 vCPUs (Intel Xeon).", "r²SCAN single points of the perfect crystal, in the DFT code (32 atoms): 285 s on 8 vCPUs (AMD EPYC 9755).", "r²SCAN relaxations and single points along a slip, in the DFT code, 18 runs (32 atoms): 288 to 913 s each on 16 vCPUs (AMD EPYC, AMD EPYC 9755, Intel Xeon, Intel Xeon 6975P-C).", "PBEsol search for the perfect crystal's volume, in the DFT code (8 atoms): 33 s on 8 vCPUs (AMD EPYC).", "PBEsol single points on r²SCAN's structures, in the DFT code (32 atoms): 660 s on 16 vCPUs (Intel Xeon).", "RPBE search for the perfect crystal's volume, in the DFT code (8 atoms): 63 s on 8 vCPUs (AMD EPYC 9755).", "RPBE single points on r²SCAN's structures, in the DFT code (32 atoms): 402 s on 16 vCPUs (AMD EPYC).", "LDA search for the perfect crystal's volume, in the DFT code (8 atoms): 32 s on 8 vCPUs (AMD EPYC).", "LDA single points on r²SCAN's structures, in the DFT code (32 atoms): 1,131 s on 16 vCPUs (Intel Xeon)."]}